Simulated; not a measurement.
{"formula": "La2EuSi2", "space_group": "P4/mbm", "property": "orbital make-up of the electronic states", "method": {"name": "r²SCAN, with Löwdin's projections of the states", "program": "our DFT code", "known_error": "In our tests on 61 crystals, our DFT code and VASP agreed within 0.05 eV on a centre and 1 point on a share nine times in ten, but another choice of orbitals often changes a share by 10 to 60% of itself, and typically moves a centre by 0.1 eV, or by 0.3 for an early metal's d and 0.7 for a metal's p."}, "notes": ["Our DFT code projects the states on free atoms' orbitals, made orthogonal by Löwdin's method, and our own script averages over energy, so counts and shares are approximate.", "A shell's centre is the mean energy of the middle 80% of its filled states, over all its element's atoms, and its marks are the means around their 10% and 90% points. Its count includes its share of the bonds, so a formally empty shell has one too.", "Energies are from the Fermi level, and states are counted down to −12 eV, or −17 for La 5d, Eu 5d and Si 3p. A shell may have gaps between its marks, so its centre is a mean and needn't be a level. Weight in a distant band can pull a mark far out, and the centre too.", "Densities of states are of both spins, and are converged to about 5%, except beside narrow peaks and in dips. Those at the Fermi level are averaged over about 0.1 eV, so beside a steep edge they take in its tail.", "The rest of the states lies in shells that aren't named, such as most elements' outer s, or in no orbital, as between the atoms. Most metals' empty p shells aren't projected on, so their neighbours' counts and shares take in part of that weight.", "The d shells of La and Eu are wide enough to take in part of the neighbours' states, so their weight in the filled states and at the Fermi level can be too high.", "The f shell of La is empty in the free atom, so its count is mixed in from other states, and its weight in the filled states and at the Fermi level depends much on the projection.", "These states are calculated without spin–orbit coupling, which would split Eu 4f.", "The remaining notes are on the crystal's structure and ground state.", "r²SCAN puts Eu's filled 4f levels too high, which narrows the gap of a compound of divalent Eu or closes it, and its volume can be 5% too small.", "r²SCAN can choose the wrong magnetic order in a metal."], "values": {"filled_shells": {"La 5d": {"electrons_per_atom": 2.1, "centre_eV": -1.64, "lower_mark_eV": -5.5, "upper_mark_eV": -0.3}, "La 4f": {"electrons_per_atom": 0.1, "centre_eV": -1.22, "lower_mark_eV": -3.9, "upper_mark_eV": -0.2}, "Eu 5d": {"electrons_per_atom": 1.5, "centre_eV": -1.86, "lower_mark_eV": -6.3, "upper_mark_eV": -0.3}, "Eu 4f": {"electrons_per_atom": 6.8, "centre_eV": -0.41, "lower_mark_eV": -0.6, "upper_mark_eV": -0.3}, "Si 3p": {"electrons_per_atom": 3.0, "centre_eV": -2.01, "lower_mark_eV": -4.2, "upper_mark_eV": -0.8}}, "states_at_the_fermi_level_per_eV_per_atom": 0.68, "mean_states_per_eV_per_atom_in_ranges_from_the_fermi_level": {"−1.5 to 0 eV": 1.65, "−0.3 to 0 eV": 1.07, "0 to 0.3 eV": 0.79, "0 to 1.5 eV": 0.86}, "shares_at_the_fermi_level_percent": {"La 5d": 47, "Eu 5d": 18, "Eu 4f": 14, "Si 3p": 10, "La 4f": 3, "the rest": 8}, "states_at_the_fermi_level_per_eV_per_atom_of_its_element": {"La 5d": 0.8, "La 4f": 0.06, "Eu 5d": 0.63, "Eu 4f": 0.46, "Si 3p": 0.17}}, "structure": {"cell": {"a": 7.899, "c": 4.52}, "sites": [["La", "4g", 0.1773, 0.6773, 0], ["Eu", "2b", 0, 0, 0.5], ["Si", "4h", 0.392, 0.892, 0.5]], "relaxed_in": "r²SCAN", "starting_structure": "a guess, made by putting other elements into another crystal's structure, and relaxing or resizing it with learned potentials"}, "ground_state": {"method": "r²SCAN", "program": "our DFT code", "energy_above_hull_meV_per_atom": 0, "magnetic_order": "antiferromagnetic"}, "notes_on_the_results": {"notes": ["Within 1.5 eV of the Fermi level the density of states, per eV and atom and averaged over about 0.1 eV, is highest (5.30) at −0.40 eV. It stays above half of that from −0.53 to −0.28 eV. Within 1.5 eV of the Fermi level it is lowest (0.64) at +0.50 eV."]}, "run_times": {"this_property": ["Our DFT code, r²SCAN single point with density of states (10 atoms, 200 k-points, 1,215-point k-mesh for the density of states, spin-polarised): 88 s on 16 vCPUs (Intel Xeon)."]}}